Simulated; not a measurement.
{"series": "Pairs of a vacancy of Al with a defect on a site of O in θ-Al2O3, at the charge +1", "what_changes": "the partner", "about": "These values are gathered from the members' own records, and the series may have further members that aren't given here. A pair of members is compared in the methods that have both. The methods disagree on it if two put it in opposite orders, each by more than any stated margin, and it's otherwise too close to tell if one is within that margin. Signs are counted likewise. A percentage is null where the mean size is within the margin. Agreement between methods doesn't show that they're right.", "quantities": [{"quantity": "the relaxation volume with the Fermi level tied to the conduction band's edge, in Å³", "methods_and_checks": ["Plane-wave PAW DFT, from supercells' stresses, with each method on its own lattice. Against measurements, and as a share of their mean size, HSE06 missed the volumes of 12 dopants in Si, Ge, GaAs and diamond by 20% on average, the pressure shifts of 16 levels in Si, Ge, GaAs and InP by 19%, and the traceless dipoles of 6 defects in Si and diamond by 26%, with every clear sign right. Most of those levels' shifts are largely the band's own. No other host was checked, and so no oxide or nitride."], "members": [{"member": "N on a site of O", "HSE06": 8.9, "DD-r²SCAN": 8.7, "r²SCAN": 8.4}, {"member": "a vacancy of O", "HSE06": 6.4, "DD-r²SCAN": 6.3, "r²SCAN": 5.5}], "agreement": {"margin": 0.7, "all methods": {"on_each_member's_sign": {"agree": 2, "disagree": 0}, "on_each_pair's_order": {"agree": 1, "disagree": 0}}, "DD-r²SCAN against HSE06": {"on_each_member's_sign": {"agree": 2, "disagree": 0}, "on_each_pair's_order": {"agree": 1, "disagree": 0}, "mean_difference": -0.15, "mean_absolute_difference_as_percent_of_the_mean_size": 2.0, "mean_absolute_difference_in_changes_between_members_as_percent_of_their_mean_size": 4.0}, "r²SCAN against HSE06": {"on_each_member's_sign": {"agree": 2, "disagree": 0}, "on_each_pair's_order": {"agree": 1, "disagree": 0}, "mean_difference": -0.7, "mean_absolute_difference_as_percent_of_the_mean_size": 9.2, "mean_absolute_difference_in_changes_between_members_as_percent_of_their_mean_size": 16.0}}}]}